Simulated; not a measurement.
{"material": "R3m GeTe(11-20) on I-42d AgGaTe₂(110)", "family": "junctions of semiconductors and insulators", "design": {"substrate": "AgGaTe2", "film": "GeTe", "fit": 1}, "method": "One abrupt interface between two stoichiometric slabs in vacuum, at 0 K, with the film strained to the substrate. Indices are on the axes of each space group's standard setting. Each crystal was relaxed beforehand in r²SCAN+rVV10 in VASP. The learned potential PET-MAD ranked its faces and endings, and with D3 chose the arrangement, and but for magnetic metals and some other magnets set the film's thinning and inner displacements and each slab's far face, which DFT holds as they are. r²SCAN+rVV10 in our DFT code (PAW, 480 eV, dipole correction) relaxed up to 6 Å on each side of the interface, and the same atoms of each slab alone, for up to three pairs of endings. The values are those of the pair with the highest work of separation less the cost of its two cuts, which is the potential's less what the bare slabs gain in DFT. Band edges are those of the unstrained bulk crystals in HSE06, plus any spin–orbit shift, lined up by the atoms' potentials in each slab's middle, and followed to the interface along any field there. The spin–orbit shifts of GeTe are HSE06's own, on that build. They're how far the whole zone's edges move, against the mean potential, when the coupling is turned on. The spin–orbit shifts of AgGaTe₂ are from r²SCAN in VASP.", "check_against_measurements": {"summary": "The valence offsets were compared with published measurements on 103 pairs, whatever face was measured, and the conduction offsets on 40, many of them derived from measured gaps. They were 0.91 and 0.93 eV off (root mean square). Half of the valence offsets were within 0.38 eV, but 19 missed by over 1 eV, and the worst by 3.9 eV. Sorted afterwards, those with a face that is said to be made neutral by a partly filled plane, or with a warning of a field, did no better than predicting no change, and those with a gap of over 6 eV were about 1.2 eV off. The work and the dipole are unchecked. About a fifth of the library was added after this comparison: most of its magnets, ordered alloys and semimetals, every crystal of over 24 atoms, and those with Pr, Nd or a noble gas.", "properties": {"valence offset": {"bar": "missed, with a mean error in a change of 0.92 eV, against a bar of 0.35 and 1.76 for predicting no change", "least_change_taken_as_resolved": "0.95 eV"}, "conduction offset": {"bar": "missed, with a mean error in a change of 0.70 eV, against a bar of 0.35 and 1.42 for predicting no change", "least_change_taken_as_resolved": "0.95 eV"}}}, "known_limit": "Our DFT code often warns that a k-mesh, which is shifted off Γ, lacks the crystal's symmetry. For 107 bulk crystals with that warning, the HSE06 gaps were within 0.1 eV of VASP's. Its effect on the slabs is untested.", "warnings": ["Nothing tests how far the two crystals would react in time, or whether this interface could be grown. Other faces, endings or oxygen contents can give very different values."], "caution": "Some of these results are doubtful; see the notes after them.", "substrate": {"formula": "AgGaTe2", "space_group": "I-42d", "lattice_lengths_A": [6.32, 6.32, 12.068], "face": "(110)", "cells_in_the_ending": 1, "outer_planes_before_relaxing": "AgGaTe₂, AgGaTe₂ at 2.3 Å", "on_the_relaxed_bare_face": "each element's outermost atom lies at a depth of 0.0 Å for Te, 1.2 Å for Ga and 1.2 Å for Ag", "hse06_gap_eV": 1.06, "r2scan_rvv10_gap_without_spin_orbit_coupling_eV": 0.77, "spin_orbit_coupling_included": true, "bare_ionisation_energy_eV": 5.2, "bare_electron_affinity_eV": 4.14}, "film": {"formula": "GeTe", "space_group": "R3m", "lattice_lengths_A": [4.177, 4.177, 10.751], "face": "(11-20)", "cells_in_the_ending": 1, "outer_planes_before_relaxing": "GeTe, GeTe at 2.1 Å", "on_the_relaxed_bare_face": "each element's outermost atom lies at a depth of 0.0 Å for Te and 0.3 Å for Ge", "note": "The lattice lengths are the unstrained crystal's, and the bare levels the strained film's.", "hse06_gap_eV": 0.6, "r2scan_rvv10_gap_without_spin_orbit_coupling_eV": 0.55, "spin_orbit_coupling_included": true, "bare_ionisation_energy_eV": 4.63, "bare_electron_affinity_eV": 4.03}, "fit": "2 cells of GeTe(11-20) on 1 of AgGaTe₂(110), with [1-102] along [1-11], in 53.9 Å² and 84 atoms; the film is strained by +4.9% and −0.8% in the plane and −1.9% along its normal", "values": {"valence_offset_eV": 0.62, "conduction_offset_eV": 0.16, "work_of_separation_J_per_m2": 0.68, "shortest_distance_across_A": 2.64, "interface_dipole_eV": 0.05, "alignment": "staggered (type II), with the lower conduction edge in AgGaTe₂ and the higher valence edge in GeTe"}, "standard_errors": {}, "definitions": {"valence_offset_eV": "The film's valence edge less the substrate's.", "conduction_offset_eV": "The film's conduction edge less the substrate's.", "work_of_separation_J_per_m2": "The energy to part the interface into two relaxed slabs, with the film still strained.", "shortest_distance_across_A": "The shortest distance between an atom of the substrate and one of the film.", "interface_dipole_eV": "How far joining raises the film's levels against the substrate's, from where a common vacuum level puts them."}, "search": ["the learned potential PET-MAD, with D3's dispersion, relaxed 32 placings, and has a work of separation of 0.69 J/m² for this one", "AgGaTe₂ ends, before relaxing and in one cell of its face, in AgGaTe₂, AgGaTe₂ at 2.3 Å", "GeTe ends, before relaxing and in one cell of its face, in GeTe, GeTe at 2.1 Å"], "other_endings": [], "bonding": "shortest distance across 2.64 Å (Te–Ga, the film's atom first); contacts within 1.17 times their covalent radii and 0.7 Å of both atoms' shortest: Te–Ga 1.9 per nm² at 2.64 Å, Ge–Te 3.7 per nm² at 2.82–3.02 Å, Te–Ag 1.9 per nm² at 2.91 Å", "structure": {"cell_A": [[7.508, 0.0, 0.0], [-2.189, 7.182, 0.0], [0.0, 0.0, 57.6]], "symbols": "Te Ag Ga Te Te Ag Ga Te Te Ag Ga Te Te Ag Ga Te Te Ag Ga Te Te Ag Ga Te Te Ag Ga Te Te Ag Ga Te Te Ag Ga Te Te Ag Ga Te Ge Te Ge Te Ge Te Ge Te Ge Te Ge Te Ge Te Ge Te Ge Te Ge Te Ge Te Ge Te Ge Te Ge Te Ge Te Ge Te Ge Te Ge Te Ge Te Ge Te Ge Te Ge Te", "substrate_atoms": 40, "positions_from_the_learned_potential_A": [[-1.16, 6.2, 6.98], [3.17, 0.16, 8.2], [6.06, 3.99, 8.13], [3.78, 2.85, 7.59], [0.12, 2.63, 9.7], [-1.96, 6.93, 9.54], [2.58, 3.6, 9.8], [2.8, 6.22, 9.9], [3.82, 2.63, 11.93], [-1.09, 3.59, 12.01], [3.75, 0.0, 12.01], [-0.93, 6.35, 12.09], [2.82, 6.35, 14.16], [2.66, 3.59, 14.24], [7.51, 0.0, 14.24], [0.07, 2.63, 14.32], [-1.02, 6.22, 16.4], [3.75, -0.0, 16.47], [-1.09, 3.59, 16.47], [3.92, 2.76, 16.55], [0.16, 2.76, 18.63], [-0.0, 0.0, 18.71], [2.66, 3.59, 18.71], [2.73, 6.22, 18.79], [3.82, 2.63, 20.86], [-1.09, 3.59, 20.94], [3.75, 0.0, 20.94], [-0.93, 6.35, 21.02], [2.83, 6.33, 23.09], [2.63, 3.57, 23.17], [5.32, 7.18, 23.17], [0.04, 2.63, 23.29], [-1.0, 6.25, 25.33], [3.81, 0.06, 25.38], [6.4, 3.63, 25.46], [3.91, 2.8, 25.51], [0.1, 2.73, 27.64], [4.97, 7.11, 27.41], [2.66, 3.63, 27.65], [2.34, 6.23, 27.85], [0.63, 4.55, 50.34], [3.33, 2.56, 50.62], [4.43, 4.33, 48.77], [2.23, 6.21, 48.59], [0.48, 4.3, 46.35], [3.3, 2.58, 46.44], [4.3, 4.19, 44.38], [2.15, 6.16, 44.38], [0.54, 4.19, 42.33], [3.25, 2.57, 42.33], [4.3, 4.19, 40.29], [2.15, 6.16, 40.28], [0.54, 4.19, 38.24], [3.25, 2.57, 38.24], [4.3, 4.19, 36.19], [2.15, 6.16, 36.19], [0.53, 4.17, 34.14], [3.28, 2.6, 34.11], [4.42, 4.33, 31.9], [2.19, 6.19, 32.03], [0.54, 4.38, 30.12], [3.34, 2.52, 29.98], [5.48, 0.95, 50.34], [-1.52, 6.15, 50.62], [1.77, 0.74, 48.77], [-0.43, 2.62, 48.59], [5.33, 0.71, 46.35], [-1.55, 6.17, 46.44], [1.64, 0.6, 44.38], [-0.51, 2.57, 44.38], [5.39, 0.6, 42.33], [-1.6, 6.16, 42.33], [1.64, 0.6, 40.29], [-0.51, 2.57, 40.28], [5.39, 0.6, 38.24], [-1.6, 6.16, 38.24], [1.64, 0.6, 36.19], [-0.51, 2.57, 36.19], [5.35, 0.64, 34.16], [-1.58, 6.17, 34.11], [1.65, 0.6, 31.98], [-0.48, 2.6, 32.03], [5.46, 0.6, 30.02], [-1.55, 6.12, 29.99]], "relaxed_positions_A": [[-1.16, 6.2, 6.98], [3.17, 0.16, 8.2], [6.06, 3.99, 8.13], [3.78, 2.85, 7.59], [0.12, 2.63, 9.7], [-1.96, 6.93, 9.54], [2.58, 3.6, 9.8], [2.8, 6.22, 9.9], [3.82, 2.63, 11.93], [-1.09, 3.59, 12.01], [3.75, 0.0, 12.01], [-0.93, 6.35, 12.09], [2.82, 6.35, 14.16], [2.66, 3.59, 14.24], [7.51, 0.0, 14.24], [0.07, 2.63, 14.32], [-1.02, 6.22, 16.4], [3.75, 0.0, 16.47], [-1.09, 3.59, 16.47], [3.92, 2.76, 16.55], [0.16, 2.76, 18.63], [0.0, 0.0, 18.71], [2.66, 3.59, 18.71], [2.73, 6.22, 18.79], [3.82, 2.63, 20.86], [-1.09, 3.59, 20.94], [3.75, 0.0, 20.94], [-0.93, 6.35, 21.02], [2.84, 6.32, 23.07], [2.63, 3.55, 23.17], [5.32, 7.19, 23.17], [0.03, 2.64, 23.3], [-0.98, 6.26, 25.31], [3.85, 0.07, 25.36], [6.41, 3.63, 25.48], [3.92, 2.81, 25.51], [0.12, 2.75, 27.63], [5.0, 7.11, 27.41], [2.69, 3.64, 27.67], [2.36, 6.24, 27.83], [0.63, 4.53, 50.26], [3.33, 2.55, 50.54], [4.42, 4.31, 48.69], [2.23, 6.19, 48.51], [0.48, 4.29, 46.27], [3.29, 2.57, 46.36], [4.3, 4.17, 44.3], [2.15, 6.15, 44.3], [0.54, 4.17, 42.25], [3.24, 2.56, 42.25], [4.3, 4.17, 40.21], [2.15, 6.15, 40.21], [0.54, 4.17, 38.16], [3.24, 2.56, 38.16], [4.3, 4.17, 36.11], [2.15, 6.15, 36.11], [0.52, 4.16, 34.09], [3.26, 2.59, 34.06], [4.4, 4.27, 31.89], [2.15, 6.18, 32.0], [0.54, 4.37, 30.14], [3.28, 2.53, 29.99], [5.48, 0.94, 50.26], [-1.52, 6.14, 50.54], [1.76, 0.72, 48.69], [-0.43, 2.6, 48.51], [5.33, 0.7, 46.27], [-1.55, 6.16, 46.36], [1.64, 0.58, 44.3], [-0.51, 2.56, 44.3], [5.39, 0.58, 42.25], [-1.61, 6.15, 42.25], [1.64, 0.58, 40.21], [-0.51, 2.56, 40.21], [5.39, 0.58, 38.16], [-1.61, 6.15, 38.16], [1.64, 0.58, 36.11], [-0.51, 2.56, 36.11], [5.34, 0.63, 34.12], [-1.6, 6.15, 34.08], [1.64, 0.55, 31.98], [-0.49, 2.59, 31.98], [5.45, 0.57, 30.03], [-1.6, 6.13, 29.99]], "largest_force_eV_per_A": 0.078}, "notes_on_the_results": {"warnings": ["The comparison with measurements had no search of the whole zone, and took every spin–orbit shift from r²SCAN, so it doesn't test how the edges of GeTe are found here."]}, "run_times": ["structure search with the learned potential PET-MAD and D3 (84 atoms): 126 s on 16 vCPUs (Intel Xeon).", "r²SCAN+rVV10 potentials and edges of a bulk crystal in our DFT code, 2 runs (2 to 8 atoms): 8 to 11 s each on 16 vCPUs (AMD EPYC).", "HSE06 band edges of a bulk crystal in our DFT code, 2 runs (2 to 8 atoms): 11 to 13 s each on 16 vCPUs (AMD EPYC).", "r²SCAN+rVV10 relaxation of a slab in our DFT code, 3 runs (40 to 84 atoms): 46 to 288 s each on 16 vCPUs (Intel Xeon).", "r²SCAN+rVV10 single point of a slab in our DFT code, 3 runs (40 to 84 atoms): 54 to 215 s each on 16 vCPUs (Intel Xeon).", "HSE06 band edges of AgGaTe₂, at listed points and over the zone, in our DFT code (8 atoms): 16 s on 16 vCPUs (AMD EPYC).", "HSE06 band edges of GeTe, at listed points and over the zone, in our DFT code (2 atoms): 11 s on 16 vCPUs (AMD EPYC).", "HSE06 band edges of GeTe over the zone, without and with spin–orbit coupling, each started from r²SCAN, in our DFT code (2 atoms): 110 s on 16 vCPUs (Intel Xeon)."]}